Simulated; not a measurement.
{"property": "how strain changes a point defect's energies", "host": "polar Hf0.5Zr0.5O2 with its cations ordered", "formula": "HfZrO4", "defect": "Al on a site of Hf paired with Ta on a site of Hf", "symbol": "Al_Hf–Ta_Hf", "method": "Plane-wave PAW DFT, in a supercell of 144 sites with one k-point away from Γ, Gaussian smearing of 0.01 eV and no symmetry, at 0 K and without vibrations, dispersion or spin–orbit coupling. Each charge starts from its own lowest site, structure and spin, which a search of many sites, rebonded shapes and random moves had found in r²SCAN and HSE06, without strain and with an older build. HSE06 relaxed the atoms to 0.005 eV/Å without strain, and to 0.01 at each strain of the series. DD-r²SCAN and r²SCAN each moved the atoms again, without strain. Each method has its own lattice and elastic constants, and its cutoff's middle is 510 eV in HSE06, 570 eV in DD-r²SCAN and 570 eV in r²SCAN. DD-r²SCAN is a dielectric-dependent global hybrid on r²SCAN, whose 20.5% of exact exchange is the inverse of r²SCAN's optical permittivity. Each relaxed cell was searched for lower electronic states, with an open shell's net spin held. A strained one starts from the unstrained structure and magnetic order, so another form may come lower under strain. Dipoles come from the stress less the perfect supercell's, averaged over the defect's own symmetry. Charged formation energies have Kumagai and Oba's correction, with r²SCAN's static permittivity and its slope in the strain. Their dipoles take the band edge's own slope, in place of the program's estimated offset.", "known_error": "Against measurements, and as a share of their mean size, HSE06 missed the volumes of 12 dopants in Si, Ge, GaAs and diamond by 20% on average, the pressure shifts of 16 levels in Si, Ge, GaAs and InP by 19%, and the traceless dipoles of 6 defects in Si and diamond by 26%, with every clear sign right. Most of those levels' shifts are largely the band's own. No other host was checked, and so no oxide or nitride.", "definitions": "Strain and stress are positive in tension. The conventional cell's a lies along x and its b in the plane of x and y, and tensors are listed as xx, yy, zz, yz, xz and xy. The elastic dipole is minus the formation energy's slope in the strain, with the atoms' chemical potentials fixed. The relaxation volume is that energy's slope in the pressure, where 1 Å³ is 6.24 meV/GPa. It's the crystal's change of volume at a fixed number of sites. An atom's listed neighbours are only its nearest, and may leave out bonds that are over about a tenth longer. A charged defect's values depend on where its electrons go, and have the Fermi level tied to the valence band's top unless they name the conduction band. Where a strain splits either edge, dipoles and slopes take its mean, while the series takes the highest valence state and the lowest conduction one. Under biaxial strain the crystal is a film on the named plane with a free face, and under uniaxial stress a bar along the named direction with free sides, both by linear elasticity. The values hold only for the printed form and its copies under the host's symmetry. Any form on an unlike site or along an unlike bond wasn't strained, though it can lie close in energy and have slopes of the other sign.", "notes": ["By the search it can also take the charge -5, -4, -2 and +2, at which it wasn't strained.", "All the methods share a supercell and k-point that needn't have the host's symmetry. Where an unpaired electron has nearly equal orbitals to choose from, that can pick one or turn the dipole.", "At a biaxial strain of -2% in HSE06, the charge -1 may have changed its form, as an atom moved 0.32 Å."], "host_crystal": {"space_group": "Pc", "a_b_c_Å": {"HSE06": [5.256, 5.046, 5.072], "DD-r²SCAN": [5.242, 5.034, 5.059], "r²SCAN": [5.265, 5.051, 5.078]}, "β_in_HSE06_degrees": 90.2, "volume_per_atom_Å3": {"HSE06": 11.21, "DD-r²SCAN": 11.13, "r²SCAN": 11.25}, "bulk_modulus_GPa": {"HSE06": 215, "DD-r²SCAN": 227, "r²SCAN": 214}, "elastic_constants_in_HSE06_GPa": {"C11": 370, "C12": 141, "C13": 105, "C22": 415, "C23": 132, "C25": 3, "C33": 406, "C35": 3, "C44": 95, "C46": -2, "C55": 88, "C66": 130}, "band_gap_eV": {"HSE06": 5.63, "DD-r²SCAN": 6.36, "r²SCAN": 4.47}, "gap_under_pressure_meV_per_GPa": {"HSE06": 10.9, "DD-r²SCAN": 13.5, "r²SCAN": 13.0}, "dipole_to_add_per_unit_charge_for_the_conduction_band_in_HSE06_eV": [-0.3, 3.6, 4.3, 0.0, 0.6, 0.0]}, "states": [{"charge": 1, "net_spin_μB": 1, "structure_in_HSE06": {"point_group_within_0.04_Å": "1", "in_words": "One Al has 6 O at 1.91 to 1.98 Å, and lies 0.34 Å from a site of Hf, which in the perfect crystal has 7 neighbours at a mean 2.15 Å. One Ta has 7 O at 1.93 to 2.26 Å, and lies on a site of Hf, which in the perfect crystal has 7 neighbours at a mean 2.15 Å. The host's other largest moves are O by 0.35 Å and O by 0.35 Å. The largest moments, in μB, are 0.74 on O and 0.14 on O.", "nearest_atoms_Å": ["Ta -1.43 -1.15 -0.13", "Al 1.43 1.15 0.13", "O 1.70 2.17 1.72", "O -0.62 -0.04 -1.49", "O -2.31 -2.73 -0.80", "O 0.42 2.54 -0.79", "O 2.48 -0.12 1.17", "O 2.80 2.23 -0.75", "O -0.07 0.20 0.97", "O 2.10 -0.07 -1.28", "O -2.71 -0.18 1.11", "O 0.25 -2.18 -0.78", "O -0.93 -2.11 1.62", "O -3.08 -0.17 -1.34"]}, "Bader_charges_and_volumes_in_HSE06": "Al +2.59 e and 3.4 Å³; Ta +3.12 e and 8.9 Å³; the perfect host's Hf +2.78 e and 9.7 Å³; the perfect host's O -1.38 e and 11.9 Å³; the perfect host's Zr +2.74 e and 9.8 Å³", "elastic_dipole_eV": {"HSE06": [-4.2, -11.9, -8.3, 1.6, 2.7, 1.0], "DD-r²SCAN": [-4.7, -12.6, -8.7, 1.4, 3.1, 0.8], "r²SCAN": [-5.5, -10.9, -8.1, 2.0, 2.8, 2.0]}, "relaxation_volume_Å3": {"HSE06": -5.8, "DD-r²SCAN": -6.0, "r²SCAN": -6.0}, "relaxation_volume_with_the_Fermi_level_at_the_conduction_band_Å3": {"HSE06": -4.1, "DD-r²SCAN": -3.8, "r²SCAN": -3.9}, "slopes_of_the_formation_energy": {"meV_per_%_of_biaxial_strain": {"(0 0 1)": {"HSE06": 112, "DD-r²SCAN": 121, "r²SCAN": 115}}, "meV_per_%_of_strain_under_uniaxial_stress": {"[1 0 0]": {"HSE06": -6, "DD-r²SCAN": -7, "r²SCAN": 7}}}}, {"charge": 0, "net_spin_μB": 0, "structure_in_HSE06": {"point_group_within_0.1_Å": "1", "in_words": "One Al has 6 O at 1.89 to 2.12 Å, and lies 0.27 Å from a site of Hf, which in the perfect crystal has 7 neighbours at a mean 2.15 Å. One Ta has 7 O at 1.92 to 2.25 Å, and lies on a site of Hf, which in the perfect crystal has 7 neighbours at a mean 2.15 Å. The host's other largest moves are O by 0.38 Å.", "nearest_atoms_Å": ["Ta -1.41 -1.23 -0.08", "Al 1.41 1.24 0.08", "O 1.75 2.11 1.73", "O 0.36 2.61 -0.75", "O -0.61 -0.14 -1.45", "O -2.27 -2.82 -0.75", "O 2.93 2.13 -0.73", "O 2.09 -0.10 -1.25", "O -2.69 -0.28 1.16", "O -0.07 0.15 1.01", "O -0.89 -2.19 1.67", "O 0.29 -2.26 -0.72", "O 2.50 -0.20 1.21", "O -3.06 -0.28 -1.28"]}, "Bader_charges_and_volumes_in_HSE06": "Al +2.59 e and 3.6 Å³; Ta +3.11 e and 8.9 Å³", "elastic_dipole_eV": {"HSE06": [-3.5, -12.0, -10.6, 2.3, 3.1, 3.5], "DD-r²SCAN": [-4.5, -12.4, -10.8, 2.5, 3.2, 3.6], "r²SCAN": [-3.5, -11.1, -9.9, 2.3, 3.2, 3.5]}, "relaxation_volume_Å3": {"HSE06": -6.2, "DD-r²SCAN": -6.4, "r²SCAN": -6.0}, "slopes_of_the_formation_energy": {"meV_per_%_of_biaxial_strain": {"(0 0 1)": {"HSE06": 94, "DD-r²SCAN": 104, "r²SCAN": 86}}, "meV_per_%_of_strain_under_uniaxial_stress": {"[1 0 0]": {"HSE06": -17, "DD-r²SCAN": -12, "r²SCAN": -16}}}}, {"charge": -1, "net_spin_μB": 1, "structure_in_HSE06": {"point_group_within_0.04_Å": "1", "in_words": "One Ta has 7 O at 1.97 to 2.32 Å, and lies on a site of Hf, which in the perfect crystal has 7 neighbours at a mean 2.15 Å. One Al has 6 O at 1.89 to 2.11 Å, and lies 0.27 Å from a site of Hf, which in the perfect crystal has 7 neighbours at a mean 2.15 Å. The host's other largest moves are O by 0.36 Å. The largest moments, in μB, are 0.70 on Ta.", "nearest_atoms_Å": ["Al 1.39 1.24 0.07", "Ta -1.39 -1.24 -0.07", "O 1.75 2.12 1.71", "O 0.36 2.61 -0.77", "O 2.93 2.13 -0.75", "O -0.58 -0.14 -1.49", "O -2.32 -2.89 -0.84", "O 2.11 -0.12 -1.27", "O -0.89 -2.18 1.68", "O -0.09 0.22 1.05", "O -2.78 -0.28 1.19", "O 2.49 -0.18 1.18", "O 0.29 -2.32 -0.82", "O -3.07 -0.24 -1.33"]}, "Bader_charges_and_volumes_in_HSE06": "Ta +2.69 e and 10.3 Å³; Al +2.59 e and 3.6 Å³", "elastic_dipole_eV": {"HSE06": [-3.8, -5.8, -5.3, 3.7, 3.3, 2.8], "DD-r²SCAN": [-4.2, -5.6, -4.9, 4.0, 3.3, 2.9], "r²SCAN": [-3.9, -5.2, -4.9, 3.6, 3.2, 2.8]}, "relaxation_volume_Å3": {"HSE06": -3.7, "DD-r²SCAN": -3.5, "r²SCAN": -3.5}, "relaxation_volume_with_the_Fermi_level_at_the_conduction_band_Å3": {"HSE06": -5.4, "DD-r²SCAN": -5.6, "r²SCAN": -5.6}, "slopes_of_the_formation_energy": {"meV_per_%_of_biaxial_strain": {"(0 0 1)": {"HSE06": 67, "DD-r²SCAN": 69, "r²SCAN": 62}}, "meV_per_%_of_strain_under_uniaxial_stress": {"[1 0 0]": {"HSE06": 13, "DD-r²SCAN": 16, "r²SCAN": 14}}}}], "levels": [{"transition": "(+1/0)", "above_the_valence_band_eV": {"HSE06": 0.91, "DD-r²SCAN": 1.33, "r²SCAN": 0.26}, "growth_of_its_distance_from_the_valence_band_meV_per_GPa": {"HSE06": -3, "DD-r²SCAN": -3, "r²SCAN": 0}, "growth_of_its_distance_from_the_conduction_band_meV_per_GPa": {"HSE06": 13, "DD-r²SCAN": 16, "r²SCAN": 13}}, {"transition": "(0/-1)", "above_the_valence_band_eV": {"HSE06": 4.96, "DD-r²SCAN": 5.33, "r²SCAN": 4.22}, "growth_of_its_distance_from_the_valence_band_meV_per_GPa": {"HSE06": 16, "DD-r²SCAN": 18, "r²SCAN": 15}, "growth_of_its_distance_from_the_conduction_band_meV_per_GPa": {"HSE06": -5, "DD-r²SCAN": -5, "r²SCAN": -2}}], "agreement_of_the_methods": "Each of the defect's volumes and slopes has 3 methods. Of the 13 that aren't close to zero, they agree on every sign, and their range is a median 11% of the largest size. They agree on the order of the charges' volumes.", "series_in_HSE06": {"hydrostatic_pressure": {"volume_change_%": [-1.5, 0.0, 1.5], "pressure_GPa": [3.38, 0.0, -3.06], "band_gap_eV": [5.668, 5.627, 5.598], "charge_+1": {"change_in_formation_energy_meV": [-128, 0, 98], "the_same_at_the_conduction_band_meV": [-86, 0, 69], "mean_distance_from_Al_to_its_6_nearest_O_Å": [1.945, 1.951, 1.956], "mean_distance_from_Ta_to_its_5_nearest_O_Å": [2.0, 2.003, 2.004]}, "charge_0": {"change_in_formation_energy_meV": [-137, 0, 112], "mean_distance_from_Al_to_its_5_nearest_O_Å": [1.96, 1.963, 1.964], "mean_distance_from_Ta_to_its_5_nearest_O_Å": [2.0, 2.002, 2.003]}, "charge_-1": {"change_in_formation_energy_meV": [-82, 0, 68], "mean_distance_from_Ta_to_its_5_nearest_O_Å": [2.054, 2.059, 2.063], "mean_distance_from_Al_to_its_6_nearest_O_Å": [1.987, 1.993, 1.999]}, "(+1/0)_above_the_valence_band_eV": [0.901, 0.91, 0.924], "(0/-1)_above_the_valence_band_eV": [5.019, 4.965, 4.921]}, "biaxial_strain_on_(0 0 1)": {"strain_%": [-2.0, -1.0, 0.0, 1.0, 2.0], "stress_GPa": [-10.21, -4.89, 0.0, 4.36, 8.01], "volume_change_per_unit_strain": 1.42, "band_gap_eV": [5.648, 5.638, 5.627, 5.625, 5.643], "rise_of_the_valence_top_beyond_its_mean_slope_meV": [0, -1, 0, -4, -19], "charge_+1": {"change_in_formation_energy_meV": [-305, -133, 0, 81, 89], "the_same_at_the_conduction_band_meV": [-283, -122, 0, 79, 105], "mean_distance_from_Al_to_its_6_nearest_O_Å": [1.941, 1.946, 1.951, 1.954, 1.957], "mean_distance_from_Ta_to_its_5_nearest_O_Å": [2.002, 2.003, 2.003, 2.001, 1.992]}, "charge_0": {"change_in_formation_energy_meV": [-278, -118, 0, 64, 54], "mean_distance_from_Al_to_its_5_nearest_O_Å": [1.965, 1.965, 1.963, 1.959, 1.95], "mean_distance_from_Ta_to_its_5_nearest_O_Å": [2.002, 2.003, 2.002, 2.0, 1.992]}, "charge_-1": {"change_in_formation_energy_meV": [-234, -91, 0, 43, 9], "mean_distance_from_Ta_to_its_5_nearest_O_Å": [2.058, 2.057, 2.059, 2.058, 2.049], "mean_distance_from_Al_to_its_6_nearest_O_Å": [2.019, 1.99, 1.993, 1.997, 2.003]}, "(+1/0)_above_the_valence_band_eV": [0.937, 0.926, 0.91, 0.894, 0.875], "(0/-1)_above_the_valence_band_eV": [5.009, 4.992, 4.965, 4.943, 4.92]}, "uniaxial_stress_along_[1 0 0]": {"strain_%": [-1.0, 0.0, 1.0], "stress_GPa": [-3.24, 0.0, 2.98], "volume_change_per_unit_strain": 0.55, "band_gap_eV": [5.607, 5.627, 5.648], "charge_+1": {"change_in_formation_energy_meV": [-5, 0, -21], "the_same_at_the_conduction_band_meV": [-24, 0, 0], "mean_distance_from_Al_to_its_6_nearest_O_Å": [1.951, 1.951, 1.95], "mean_distance_from_Ta_to_its_5_nearest_O_Å": [2.004, 2.003, 2.0]}, "charge_0": {"change_in_formation_energy_meV": [7, 0, -30], "mean_distance_from_Al_to_its_5_nearest_O_Å": [1.966, 1.963, 1.959], "mean_distance_from_Ta_to_its_5_nearest_O_Å": [2.004, 2.002, 1.999]}, "charge_-1": {"change_in_formation_energy_meV": [-23, 0, 2], "mean_distance_from_Ta_to_its_5_nearest_O_Å": [2.059, 2.059, 2.058], "mean_distance_from_Al_to_its_6_nearest_O_Å": [1.995, 1.993, 1.991]}, "(+1/0)_above_the_valence_band_eV": [0.922, 0.91, 0.902], "(0/-1)_above_the_valence_band_eV": [4.935, 4.965, 4.996]}}, "run_times": ["HSE06 relaxation and search for lower states of the perfect supercell, in the DFT code (144 atoms): 38 s on one H100.", "HSE06 relaxation and search for lower states, in the DFT code, 3 runs (144 atoms): 46 to 69 s each on one H100.", "HSE06 relaxations and searches for lower states under strain of the perfect supercell, in the DFT code, 2 runs (144 atoms): 71 to 140 s each on one H200.", "HSE06 relaxations and searches for lower states under strain of the perfect supercell, in the DFT code (144 atoms): 72 s on one H100.", "HSE06 relaxations and searches for lower states under strain, in the DFT code, 3 runs (144 atoms): 274 to 354 s each on one H100.", "DD-r²SCAN relaxation and search for lower states of the perfect supercell, in the DFT code (144 atoms): 51 s on one H100.", "DD-r²SCAN relaxation and search for lower states, in the DFT code, 3 runs (144 atoms): 61 to 68 s each on one H100.", "r²SCAN relaxation and search for lower states of the perfect supercell, in the DFT code (144 atoms): 185 s on 8 vCPUs (AMD EPYC).", "r²SCAN relaxation and search for lower states, in the DFT code, 3 runs (144 atoms): 408 to 628 s each on 8 vCPUs (AMD EPYC 9755)."]}